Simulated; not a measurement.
{"title": "Ordered monolayers of R–NH₂ (R = 1H,1H,2H,2H-perfluorodecyl) on bare tetragonal W₂N(001), of the β-Mo₂N type", "method": "Plane-wave PAW DFT in VASP 6.6.1, at 0 K with no vibrations. rev-vdW-DF2 relaxed the structures, and r²SCAN+rVV10, optB88-vdW and BEEF-vdW are single points on those. The three vdW-DFs use VASP's recommended PAW datasets at 500 eV, and r²SCAN+rVV10 harder ones at 600 eV. The single points have real-space projectors, a dipole correction and on a metal a finer mesh of k-points than the relaxations. Smearing is Gaussian, of 0.15 eV on a metal and otherwise 0.03, and energies are extrapolated to none. At each density, rigid molecules with extended chains were packed from random starts, the learned potential PET-MAD-S with D3 relaxed and varied the best of those, and DFT relaxed the lowest few. The free molecule is the lowest of up to four conformers, with its chain extended.", "known_errors": "This kind of calculation missed our marks against measured monolayers, each of which was compared at its measured density, or else at the one with the lowest energy per molecule. For 33 layers the change of work function was off by 0.5 to 0.6 eV (69 to 87%, by the functional), mostly too negative, which is about as poor as guessing one value. Only 8 of those were measured from a clean face, and there rev-vdW-DF2 was off by 0.4 eV (56%). The tilts of 22 were off by 23° (109%), mostly too large. The thicknesses of 13 were off by 18%, and the densities of 18 by 19%, both mostly too small. The energies are unchecked. A second, harder search of 55 random layers found a packing over 0.1 eV lower for 3 of them, by up to 0.3 eV (16%). It moved their changes of work function, which depend strongly on the packing, by about 0.14 eV (12%) on average, and by up to 1.6 eV. Finer k-points moved 16 layers' energies by at most 0.02 eV (0.3% on average). The layer is a perfect crystal with at most three molecules in its cell, on a flat face. So small a cell can space the heads unevenly, which overstates a layer's crowding. A real layer has disordered chains, domains and pinholes, and may rebuild the face, as thiolates do on Cu, Ag and Au by binding adatoms. The search started from the stated form of the head, with acidic protons free to move, so another form may be lower. No barrier to forming the layer, or to its falling apart, was calculated. The energies leave out the entropy that a gas loses on binding, and any solvent, so they don't by themselves say which density forms. ", "face": {"name": "bare tetragonal W₂N(001), of the β-Mo₂N type", "made": "The slab was cut from the bulk crystal, with 4 atomic layers. The lowest 2 are held at the bulk's places. The best arrangements from annealing with the learned potential PET-MAD-S were at most 0.01 eV lower in DFT. It keeps the lattice constants of r²SCAN+rVV10, and was relaxed again in each layer's own cell.", "caveat": "This ordered crystal is a model of the cubic phase, whose N atoms are disordered.", "known_error": "The values are for the face as it was prepared, unless a doubt says otherwise. "}, "molecule": {"formula": "C₁₀H₆F₁₇N", "smiles": "NCCC(F)(F)C(F)(F)C(F)(F)C(F)(F)C(F)(F)C(F)(F)C(F)(F)C(F)(F)F", "R": "1H,1H,2H,2H-perfluorodecyl"}, "equation": "R–NH₂ → RNH₂*", "notation": "* marks what is on the face, and a negative energy is downhill from the clean face and the gas. A tilt is from the face's normal, and the thickness runs from the clean face's highest atom to each molecule's highest, both other than H, and is averaged over the cell's molecules. The change of work function is that of the vacuum level over the face, against that under the slab.", "layers": [{"molecules_per_nm²": 3.64, "area_per_molecule_Å²": 27.5, "molecules_in_the_cell": 2, "k_points": "5×7", "energy_of_the_equation_per_molecule_eV": {"rev-vdW-DF2": -2.06, "r²SCAN+rVV10": -2.36, "optB88-vdW": -2.55}, "energy_per_area_in_rev-vdW-DF2_eV_per_nm²": -7.5, "work_function_of_the_clean_slab_eV": {"rev-vdW-DF2": 4.23, "r²SCAN+rVV10": 3.92, "optB88-vdW": 4.24, "BEEF-vdW": 4.18}, "tilt_of_each_tail_degrees": [26, 30], "thickness_Å": 13.9, "gauche_bonds_within_the_cell's_tails": 0, "each_molecule's_bonds_to_the_face_Å": ["N–W 2.27", "N–W 2.28"], "packings_relaxed_with_the_potential": 80, "DFT's_other_packings_above_it_eV_per_molecule": [0.04, 0.11]}, {"molecules_per_nm²": 2.73, "area_per_molecule_Å²": 36.6, "molecules_in_the_cell": 1, "k_points": "7×7", "energy_of_the_equation_per_molecule_eV": {"rev-vdW-DF2": -2.15, "r²SCAN+rVV10": -2.36, "optB88-vdW": -2.57}, "energy_per_area_in_rev-vdW-DF2_eV_per_nm²": -5.9, "work_function_of_the_clean_slab_eV": {"rev-vdW-DF2": 4.25, "r²SCAN+rVV10": 3.91, "optB88-vdW": 4.23, "BEEF-vdW": 4.18}, "tilt_of_each_tail_degrees": [47], "thickness_Å": 12.3, "gauche_bonds_within_the_cell's_tails": 0, "each_molecule's_bonds_to_the_face_Å": ["N–W 2.26"], "packings_relaxed_with_the_potential": 67, "DFT's_other_packings_above_it_eV_per_molecule": [0.03, 0.07]}, {"molecules_per_nm²": 2.18, "area_per_molecule_Å²": 45.8, "molecules_in_the_cell": 2, "k_points": "3×7", "energy_of_the_equation_per_molecule_eV": {"rev-vdW-DF2": -2.16, "r²SCAN+rVV10": -2.42, "optB88-vdW": -2.58}, "energy_per_area_in_rev-vdW-DF2_eV_per_nm²": -4.7, "work_function_of_the_clean_slab_eV": {"rev-vdW-DF2": 4.24, "r²SCAN+rVV10": 3.92, "optB88-vdW": 4.24, "BEEF-vdW": 4.18}, "tilt_of_each_tail_degrees": [55, 61], "thickness_Å": 9.9, "gauche_bonds_within_the_cell's_tails": 0, "each_molecule's_bonds_to_the_face_Å": ["N–W 2.28", "N–W 2.26"], "packings_relaxed_with_the_potential": 80, "DFT's_other_packings_above_it_eV_per_molecule": [0.01, 0.05]}], "between_the_densities": {"molecules_per_nm²_with_the_lowest_energy_per_molecule": {"rev-vdW-DF2": 2.18, "r²SCAN+rVV10": 2.18, "optB88-vdW": 2.18}, "one_density_is_within_0.05_eV_of_the_lowest_in_every_method": false, "energy_of_each_added_molecule_eV": {"from 2.73 to 3.64 per nm²": {"rev-vdW-DF2": -1.8, "optB88-vdW": -2.5}}, "note": "An added molecule's energy is a small difference between two layers, which magnifies their errors several times."}, "structure_of_one_layer": {"molecules_per_nm²": 3.64, "cell_Å": [[-3.026, 9.077, 0.0], [-6.051, 0.0, 0.0], [0.0, 0.0, 42.0]], "atoms_Å": ["W -6.05 3.03 1.00 held", "N -1.51 1.51 1.14 held", "W 0.00 0.00 1.29 held", "W -4.54 1.51 2.96 held", "N -3.03 0.00 3.10 held", "W -7.56 7.56 3.25 held", "W 0.00 -0.01 5.16", "N -4.54 7.56 5.06", "W -3.02 6.06 5.38", "W -7.57 7.55 7.01", "N -6.04 6.06 7.34", "W -4.52 7.60 7.17", "W -3.03 -0.00 1.00 held", "N -7.56 7.56 1.14 held", "W -6.05 6.05 1.29 held", "W -4.54 7.56 2.96 held", "N -3.03 6.05 3.10 held", "W -4.54 4.54 3.25 held", "W -6.05 6.05 5.15", "N -1.52 4.55 5.05", "W -6.06 3.04 5.37", "W -4.54 4.53 7.02", "N -3.02 3.02 7.34", "W -1.51 4.52 7.17", "W -3.03 6.05 1.00 held", "N -4.54 4.54 1.14 held", "W -3.03 3.03 1.29 held", "W -1.51 4.54 2.96 held", "N -6.05 3.03 3.10 held", "W -1.51 1.51 3.25 held", "W -3.03 3.03 5.15", "N -4.54 1.51 5.10", "W -3.02 -0.01 5.38", "W -1.51 1.51 7.02", "N 0.02 0.01 7.37", "W -4.56 1.54 7.14", "N -1.25 4.27 9.41", "C -2.47 4.17 10.24", "C -2.20 4.14 11.75", "C -3.51 4.24 12.50", "F -4.33 3.17 12.20", "F -4.21 5.38 12.10", "C -3.34 4.31 14.06", "F -2.73 3.15 14.45", "F -2.50 5.35 14.33", "C -4.67 4.48 14.87", "F -5.28 5.63 14.46", "F -5.49 3.43 14.58", "C -4.50 4.58 16.43", "F -3.88 3.46 16.90", "F -3.70 5.66 16.69", "C -5.85 4.76 17.21", "F -6.67 3.72 16.89", "F -6.44 5.92 16.81", "C -5.72 4.80 18.78", "F -4.72 5.65 19.13", "F -5.42 3.55 19.24", "C -7.04 5.29 19.49", "F -7.16 6.63 19.30", "F -8.12 4.67 18.93", "C -7.09 5.01 21.03", "F -5.95 5.42 21.63", "F -8.13 5.70 21.55", "F -7.27 3.70 21.27", "H -0.69 3.40 9.47", "H -0.64 5.03 9.73", "H -3.01 3.27 9.91", "H -3.10 5.03 9.97", "H -1.69 3.20 12.05", "H -1.56 4.98 12.05", "N -4.62 7.79 9.44", "C -5.96 8.11 9.99", "C -5.98 8.31 11.51", "C -7.40 8.50 12.00", "F -8.18 7.38 11.70", "F -8.02 9.57 11.38", "C -7.46 8.71 13.54", "F -6.89 7.60 14.10", "F -6.66 9.79 13.82", "C -8.85 8.93 14.22", "F -9.42 10.07 13.71", "F -9.66 7.88 13.91", "C -8.76 9.08 15.79", "F -8.15 7.97 16.30", "F -7.98 10.17 16.05", "C -10.12 9.25 16.54", "F -10.94 8.21 16.21", "F -10.71 10.41 16.15", "C -9.96 9.26 18.11", "F -8.94 10.10 18.45", "F -9.64 8.00 18.52", "C -11.24 9.72 18.88", "F -11.40 11.06 18.71", "F -12.33 9.07 18.37", "C -11.19 9.46 20.43", "F -10.06 9.96 20.96", "F -12.26 10.07 20.99", "F -11.26 8.14 20.71", "H -4.24 6.95 9.88", "H -3.97 8.56 9.64", "H -6.65 7.29 9.69", "H -6.31 9.02 9.47", "H -5.56 7.44 12.04", "H -5.39 9.19 11.79"]}, "run_times": ["rev-vdW-DF2 relaxation of a molecule in VASP, with the learned potential PET-MAD-S choosing the steps, 2 runs (34 atoms): 573 to 950 s each on 32 vCPUs (AMD EPYC, Intel Xeon).", "single points of a molecule in VASP, in rev-vdW-DF2, optB88-vdW, BEEF-vdW (34 atoms): 1,063 s on 32 vCPUs (AMD EPYC).", "single points of a molecule in VASP, in r²SCAN+rVV10 (34 atoms): 461 s on 32 vCPUs (AMD EPYC).", "search over packings with the learned potential PET-MAD-S and D3, 2 runs (104 to 128 atoms): 683 to 912 s each on 32 vCPUs (AMD EPYC, Intel Xeon).", "rev-vdW-DF2 relaxation in VASP, with the learned potential PET-MAD-S choosing the steps, 12 runs (58 to 128 atoms): 3,695 to 21,041 s each on 32 vCPUs (AMD EPYC, Intel Xeon).", "rev-vdW-DF2 relaxation in VASP, with the learned potential PET-MAD-S choosing the steps, 4 runs (24 to 36 atoms): 1,348 to 3,320 s each on 16 vCPUs (AMD EPYC).", "single points in VASP, in rev-vdW-DF2, optB88-vdW, BEEF-vdW, 6 runs (58 to 128 atoms): 2,877 to 10,038 s each on 32 vCPUs (AMD EPYC).", "single points in VASP, in r²SCAN+rVV10, 5 runs (24 to 104 atoms): 2,848 to 13,203 s each on 32 vCPUs (AMD EPYC).", "single points in VASP, in rev-vdW-DF2, with spin, 3 runs (58 to 128 atoms): 1,137 to 5,745 s each on 32 vCPUs (AMD EPYC).", "single points in VASP, in rev-vdW-DF2, optB88-vdW, BEEF-vdW, 2 runs (24 to 36 atoms): 2,983 to 4,034 s each on 16 vCPUs (AMD EPYC, Intel Xeon).", "search over packings with the learned potential PET-MAD-S and D3 (58 atoms): 217 s on 16 vCPUs (Intel Xeon).", "single points in VASP, with no result as it ran out of memory: 7,555 s on 32 vCPUs (AMD EPYC).", "single points in VASP, in r²SCAN+rVV10 (128 atoms): 8,744 s on 60 vCPUs (Intel Xeon)."]}